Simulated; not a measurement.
{"series": "Adsorption of the hydrides of C, N, O and F on hydroxylated hexagonal La₂O₃(0001), with 10.0 OH per nm²", "what_changes": "the element", "about": "These values are gathered from the members' own records, and the series may have further members that aren't given here. A pair of members is compared in the methods that have both. The methods disagree on it if two put it in opposite orders, each by more than any stated margin, and it's otherwise too close to tell if one is within that margin. Signs are counted likewise. A percentage is null where the mean size is within the margin. Agreement between methods doesn't show that they're right.", "quantities": [{"quantity": "adsorption energy, in eV", "methods_and_checks": ["Plane-wave PAW DFT, with one adsorbate in a periodic slab's cell. A learned potential proposed the poses, r²SCAN+rVV10 relaxed the best, and the other functionals took its lowest structure, which they relaxed again on metals and left as it was elsewhere, so another form may be lower in them. Each value is for the lowest structure found in which the adsorbate stays whole, counted from the clean slab and the free adsorbate, and is negative for binding. A member that reacted in every start, or in effect in its lowest structure, is missing. Reactions weren't searched for and no barrier was calculated, so a member with no remark on a lower product may be only metastable too. Members can also differ in their cell, as each one's coverage shows, and unlike surfaces in their slab's thickness and in how fully they're ended."], "members": [{"member": "CH4", "note": "0.8 per nm²; no bond to the surface; counted from a metastable form of the clean slab; its class is unchecked against measurements", "r²SCAN+rVV10": -0.23, "rev-vdW-DF2": -0.17, "RPBE-D3": -0.25, "HSE06-D3": -0.26, "ωB97M-V": -0.23}, {"member": "NH3", "note": "0.8 per nm²; N bonded to the surface's La at 2.77 Å, hydrogen-bonded, with 1 La–O bond of the slab opened; counted from a metastable form of the clean slab; its class is unchecked against measurements", "r²SCAN+rVV10": -0.69, "rev-vdW-DF2": -0.59, "RPBE-D3": -0.59, "HSE06-D3": -0.7, "ωB97M-V": -0.64}, {"member": "H2O", "note": "0.8 per nm²; O bonded to the surface's La at 2.81 Å, hydrogen-bonded; counted from a metastable form of the clean slab; its class is unchecked against measurements", "r²SCAN+rVV10": -0.96, "rev-vdW-DF2": -0.85, "RPBE-D3": -0.74, "HSE06-D3": -0.91, "ωB97M-V": -0.85}, {"member": "HF", "note": "0.8 per nm²; hydrogen-bonded; counted from a metastable form of the clean slab; the search also met a lower product of a reaction, at -1.75 eV in r²SCAN+rVV10; its class is unchecked against measurements", "r²SCAN+rVV10": -1.08, "rev-vdW-DF2": -1.01, "RPBE-D3": -0.99, "HSE06-D3": -1.05, "ωB97M-V": -0.96}], "agreement": {"margin": 0.05, "all methods": {"on_each_member's_sign": {"agree": 4, "disagree": 0}, "on_each_pair's_order": {"agree": 6, "disagree": 0}}, "rev-vdW-DF2 against r²SCAN+rVV10": {"on_each_member's_sign": {"agree": 4, "disagree": 0}, "on_each_pair's_order": {"agree": 6, "disagree": 0}, "mean_difference": 0.085, "mean_absolute_difference_as_percent_of_the_mean_size": 11.5, "mean_absolute_difference_in_changes_between_members_as_percent_of_their_mean_size": 6.4}, "RPBE-D3 against r²SCAN+rVV10": {"on_each_member's_sign": {"agree": 4, "disagree": 0}, "on_each_pair's_order": {"agree": 6, "disagree": 0}, "mean_difference": 0.0975, "mean_absolute_difference_as_percent_of_the_mean_size": 14.5, "mean_absolute_difference_in_changes_between_members_as_percent_of_their_mean_size": 25.9}, "HSE06-D3 against r²SCAN+rVV10": {"on_each_member's_sign": {"agree": 4, "disagree": 0}, "on_each_pair's_order": {"agree": 6, "disagree": 0}, "mean_difference": 0.01, "mean_absolute_difference_as_percent_of_the_mean_size": 4.1, "mean_absolute_difference_in_changes_between_members_as_percent_of_their_mean_size": 9.9}, "ωB97M-V against r²SCAN+rVV10": {"on_each_member's_sign": {"agree": 4, "disagree": 0}, "on_each_pair's_order": {"agree": 6, "disagree": 0}, "mean_difference": 0.07, "mean_absolute_difference_as_percent_of_the_mean_size": 9.5, "mean_absolute_difference_in_changes_between_members_as_percent_of_their_mean_size": 14.9}}}]}